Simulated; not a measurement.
{"series": "Core-level shifts of the host's atoms around a guest on a site of Zn next to In on a site of Zn in wurtzite ZnO", "what_changes": "the guest and the charge, and with them at times the shape or the kind of site", "about": "These values are gathered from the members' own records, and the series may have further members that aren't given here. A pair of members is compared in the methods that have both. The methods disagree on it if two put it in opposite orders, each by more than any stated margin, and it's otherwise too close to tell if one is within that margin. Signs are counted likewise. A percentage is null where the mean size is within the margin. Agreement between methods doesn't show that they're right.", "quantities": [{"quantity": "the O 1s shift of any O that is bonded to H, or else of the defect's own O, or else of the one whose bonds it changes most, or if our count of bonds finds none, of the one within 5.5 Å that has the largest initial-state shift, against its own site in the perfect crystal (or, if it's on none, the mean of the sites), in eV", "methods_and_checks": ["Each is a ΔSCF shift in VASP, with a whole core hole, on r²SCAN's structure in a cell of 140 sites, and is positive for a higher binding energy. A small v is a vacancy. This method missed its lab check: r²SCAN's shifts of hosts' atoms were a mean 56% off those measured for the same bonds at surfaces, at interfaces and in films, mostly too large at charged defects and too small at neutral ones, and its shifts of guests were 89% off. That of Si–H in silicon had the wrong sign, and no metal's line was checked."], "members": [{"member": "Ag_Zn–In_Zn(0)", "note": "The O is on or near a site of its own, 2.0 Å from the nearest part of the defect, and has 2 Zn at 1.94 Å, 1 In at 2.03 Å and 1 Ag at 2.37 Å. Another O's initial-state shift in r²SCAN is the other way, +0.55 eV against this one's -0.07.", "r²SCAN": -0.23, "HSE06": -0.17, "PBEsol": -0.23}, {"member": "Cu_Zn–In_Zn(0)", "note": "The O is on or near a site of its own, 2.0 Å from the nearest part of the defect, and has 2 Zn at 1.96 Å, 1 In at 2.03 Å and 1 Cu at 2.24 Å. Another O shifts the other way, by +0.29 eV in r²SCAN.", "r²SCAN": -0.18, "HSE06": -0.2, "PBEsol": -0.16}], "agreement": {"margin": 0.1, "all methods": {"on_each_member's_sign": {"agree": 2, "disagree": 0}, "on_each_pair's_order": {"agree": 0, "disagree": 0, "too_close_to_tell": 1}}, "HSE06 against r²SCAN": {"on_each_member's_sign": {"agree": 2, "disagree": 0}, "on_each_pair's_order": {"agree": 0, "disagree": 0, "too_close_to_tell": 1}, "mean_difference": 0.02, "mean_absolute_difference_as_percent_of_the_mean_size": 19.5, "mean_absolute_difference_in_changes_between_members_as_percent_of_their_mean_size": null}, "PBEsol against r²SCAN": {"on_each_member's_sign": {"agree": 2, "disagree": 0}, "on_each_pair's_order": {"agree": 0, "disagree": 0, "too_close_to_tell": 1}, "mean_difference": 0.01, "mean_absolute_difference_as_percent_of_the_mean_size": 4.9, "mean_absolute_difference_in_changes_between_members_as_percent_of_their_mean_size": null}}}]}